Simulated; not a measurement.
{"series": "On chlorides, heavier halides and chlorinated surfaces, a metal atom takes 1 SMe₂", "what_changes": "the surface", "about": "These values are gathered from the members' own records, and the series may have further members that aren't given here. A pair of members is compared in the methods that have both. The methods disagree on it if two put it in opposite orders, each by more than any stated margin, and it's otherwise too close to tell if one is within that margin. Signs are counted likewise. A percentage is null where the mean size is within the margin. Agreement between methods doesn't show that they're right.", "quantities": [{"quantity": "the energy to take up the last ligand, in eV"}, {"quantity": "the energy for the atom to leave with its ligands, in eV"}, {"quantity": "the energy of the whole removal from this site, in eV"}, {"quantity": "the energy of the whole removal from the bulk crystal, in eV", "methods_and_checks": ["A model of a step in thermal atomic layer etching. Materials and reagents are varied systematically, so this pair needn't be a known or workable etch. Each value is the energy of its equation's right side less the left, so a large positive one is a very unfavourable step. What isn't in square brackets is a gas. Each gas is the one written molecule, though some would condense or form dimers, as those of Al and Ga do strongly. Plane-wave PAW DFT, with no zero-point terms. Learned potentials proposed the structures, r²SCAN+rVV10 converged them, and any other method is a single point on those. RPBE has no dispersion term, so can put a state that dispersion binds, as it does a large adsorbed molecule, far too high. This sort of step hasn't been checked against measurements on surfaces. With two or more ligands on the atom, one search alone can miss a far lower form. "], "members": [{"member": "AgCl(100)", "note": "[Ag's share of the crystal] + SMe₂ → AgCl(SMe₂). It doesn't depend on the face. Its own record lists a doubt.", "r²SCAN+rVV10": 0.95, "HSE06-D3(BJ)": 1.03, "rev-vdW-DF2": 0.61, "RPBE": -0.08, "ωB97M-V": 1.07}, {"member": "CuCl(110)", "note": "[Cu's share of the crystal] + SMe₂ → CuCl(SMe₂). It doesn't depend on the face. Its own record lists a doubt.", "r²SCAN+rVV10": 0.53, "HSE06-D3(BJ)": 0.75, "rev-vdW-DF2": 0.3, "RPBE": -0.3, "ωB97M-V": 0.62}, {"member": "CuCl₂(001)", "note": "[Cu's share of the crystal] + SMe₂ → CuCl₂(SMe₂). It doesn't depend on the face.", "r²SCAN+rVV10": 0.6, "HSE06-D3(BJ)": 0.75, "rev-vdW-DF2": 0.39, "RPBE": -0.31}, {"member": "LaCl₃(10-10)", "note": "[La's share of the crystal] + SMe₂ → LaCl₃(SMe₂). It doesn't depend on the face.", "r²SCAN+rVV10": 2.38, "HSE06-D3(BJ)": 2.53, "rev-vdW-DF2": 2.14, "RPBE": 0.81, "ωB97M-V": 2.7}, {"member": "MgCl₂(10-14)", "note": "[Mg's share of the crystal] + SMe₂ → MgCl₂(SMe₂). It doesn't depend on the face.", "r²SCAN+rVV10": 1.66, "HSE06-D3(BJ)": 1.75, "rev-vdW-DF2": 1.49, "RPBE": 0.81, "ωB97M-V": 1.73}, {"member": "MnCl₂(10-14)", "note": "[Mn's share of the crystal] + SMe₂ → MnCl₂(SMe₂). It doesn't depend on the face.", "r²SCAN+rVV10": 1.33, "HSE06-D3(BJ)": 1.47, "rev-vdW-DF2": 1.02, "RPBE": 0.26, "ωB97M-V": 1.53}, {"member": "NiCl₂(10-14)", "note": "[Ni's share of the crystal] + SMe₂ → NiCl₂(SMe₂). It doesn't depend on the face.", "r²SCAN+rVV10": 1.34, "HSE06-D3(BJ)": 1.39, "rev-vdW-DF2": 0.96, "RPBE": 0.14, "ωB97M-V": 1.49}, {"member": "δ-ZnCl₂(100)", "note": "[Zn's share of the crystal] + SMe₂ → ZnCl₂(SMe₂). It doesn't depend on the face.", "r²SCAN+rVV10": 0.73, "HSE06-D3(BJ)": 0.79, "rev-vdW-DF2": 0.58, "RPBE": -0.01, "ωB97M-V": 0.79}], "agreement": {"margin": 0.03, "all methods but RPBE": {"on_each_member's_sign": {"agree": 8, "disagree": 0}, "on_each_pair's_order": {"agree": 25, "disagree": 0, "too_close_to_tell": 3}}, "all methods": {"on_each_member's_sign": {"agree": 4, "disagree": 3, "too_close_to_tell": 1}, "on_each_pair's_order": {"agree": 24, "disagree": 1, "too_close_to_tell": 3}}, "HSE06-D3(BJ) against r²SCAN+rVV10": {"on_each_member's_sign": {"agree": 8, "disagree": 0}, "on_each_pair's_order": {"agree": 26, "disagree": 0, "too_close_to_tell": 2}, "mean_difference": 0.117, "mean_absolute_difference_as_percent_of_the_mean_size": 9.9, "mean_absolute_difference_in_changes_between_members_as_percent_of_their_mean_size": 9.3}, "rev-vdW-DF2 against r²SCAN+rVV10": {"on_each_member's_sign": {"agree": 8, "disagree": 0}, "on_each_pair's_order": {"agree": 26, "disagree": 0, "too_close_to_tell": 2}, "mean_difference": -0.254, "mean_absolute_difference_as_percent_of_the_mean_size": 21.3, "mean_absolute_difference_in_changes_between_members_as_percent_of_their_mean_size": 13.5}, "ωB97M-V against r²SCAN+rVV10": {"on_each_member's_sign": {"agree": 7, "disagree": 0}, "on_each_pair's_order": {"agree": 20, "disagree": 0, "too_close_to_tell": 1}, "mean_difference": 0.144, "mean_absolute_difference_as_percent_of_the_mean_size": 11.3, "mean_absolute_difference_in_changes_between_members_as_percent_of_their_mean_size": 14.1}, "RPBE against r²SCAN+rVV10": {"on_each_member's_sign": {"agree": 4, "disagree": 3, "too_close_to_tell": 1}, "on_each_pair's_order": {"agree": 24, "disagree": 1, "too_close_to_tell": 3}, "mean_difference": -1.02, "mean_absolute_difference_as_percent_of_the_mean_size": 86.1, "mean_absolute_difference_in_changes_between_members_as_percent_of_their_mean_size": 41.3}}}]}